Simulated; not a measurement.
{"formula": "SrLaAg2Ge2", "space_group": "P-3m1", "property": "Bader charges", "method": {"name": "r²SCAN, with Bader's analysis of the density", "program": "our DFT code", "known_error": "In our tests on over 100 crystals, our DFT code's and VASP's mean charges of an element differed by 0.01 e in the median, and by about 0.3 e at most, in perchlorates, where our DFT code's match a calculation with all the electrons."}, "notes": ["A Bader charge is not an oxidation state: in a salt it's usually smaller, and in an alloy it also counts how the atoms share the space.", "Our own script averages the atoms' charges, and gives any maximum of the density on a bond between two like atoms of a non-metal or metalloid to those atoms.", "Electrons between the atoms, as in an electride, count as an atom's unless the density has a maximum there."], "values": {"mean_charges_e": {"Sr": 1.42, "La": 1.6, "Ag": -0.57, "Ge": -0.94}, "mean_basin_volumes_Å3": {"Sr": 20.1, "La": 23.0, "Ag": 25.1, "Ge": 28.3}}, "structure": {"cell": {"a": 4.497, "c": 8.563}, "sites": [["Sr", "1a", 0, 0, 0], ["La", "1b", 0, 0, 0.5], ["Ag", "2d", "1/3", "2/3", 0.251], ["Ge", "2d", "1/3", "2/3", 0.7314]], "relaxed_in": "r²SCAN", "starting_structure": "a guess, made by putting other elements into another crystal's structure, and relaxing or resizing it with learned potentials"}, "ground_state": {"method": "r²SCAN", "program": "our DFT code", "energy_above_hull_meV_per_atom": 8, "magnetic_order": "none"}, "run_times": {"this_property": ["Our DFT code, r²SCAN single point with Bader charges (6 atoms, 726 k-points): 19 s on 4 vCPUs (AMD EPYC)."]}}